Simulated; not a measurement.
{"series": "Reactions with SiH2Cl2 in the gas: oxidative addition, by its Si–H", "what_changes": "the precursor, which may be a fragment of one or the product of its earlier exchanges, and may never have been made", "about": "These values are gathered from the members' own records, and the series may have further members that aren't given here. A pair of members is compared in the methods that have both. The methods disagree on it if two put it in opposite orders, each by more than any stated margin, and it's otherwise too close to tell if one is within that margin. Signs are counted likewise. A percentage is null where the mean size is within the margin. Agreement between methods doesn't show that they're right.", "quantities": [{"quantity": "the reaction's enthalpy at 298 K, in kJ/mol", "methods_and_checks": ["Single points in def2-TZVPD in PySCF, on ωB97X-D3(BJ) structures (or in a few cases ωB97X-V's) that the learned potential OrbMol-v2 proposed, with harmonic thermal terms. Each is one reaction of free molecules in the gas, which was listed by rule, and the pair may react faster in another way. Against measurements on small molecules, ωB97M-V missed three of our five marks. Its reaction enthalpies are off by 7 kJ/mol on average (8%) in 27 cases with no transition metal, which passed, and by 20 (24%) in 14 with one, which missed. Its 16 rates of abstraction are off threefold on average, which passed. Its 12 other rates are off twentyfold, and their changes between like cases by 106%, which missed. The worst are its only two of transition metals: Ti(NMe2)4 with NH3 is ten million times too slow, for no known reason, and Fe(CO)4 with H2, which changes spin, 20,000 times too fast. Its 20 activation energies are off by 7 kJ/mol (42%), which missed. In that order CCSD(T), which lacks that Ti case, is off by 6%, 16%, elevenfold, eightfold and 21%. Four more cases have no calculated rate. Nearly all the rates are of silanes and germanes, and none is of Mo, W, Ru, Rh or Ir, nor of an exchange between centres, a silylation, an addition to an oxo or a transfer of O."], "members": [{"note": "Its own record has doubts.", "ωB97M-V": -54.9, "PW6B95-D3(BJ)": -38.5, "PBE0-D3(BJ)": -51.1, "r²SCAN-D4": -60.3}, {"note": "Its own record has doubts.", "ωB97M-V": -45.8, "PW6B95-D3(BJ)": -43.2, "PBE0-D3(BJ)": -56.3, "r²SCAN-D4": -92.9}, {"note": "Its own record has doubts.", "ωB97M-V": -62.4, "PW6B95-D3(BJ)": -52.4, "PBE0-D3(BJ)": -63.2, "r²SCAN-D4": -76.7}, {"note": "Its own record has doubts.", "ωB97M-V": 235.7, "PW6B95-D3(BJ)": 217.1, "PBE0-D3(BJ)": 206.5, "r²SCAN-D4": 164.6}, {"note": "Its own record has doubts.", "ωB97M-V": -91.0, "PW6B95-D3(BJ)": -82.7, "PBE0-D3(BJ)": -94.0, "r²SCAN-D4": -145.6}, {"note": "Its own record has doubts.", "ωB97M-V": -132.7, "PW6B95-D3(BJ)": -120.2, "PBE0-D3(BJ)": -136.1, "r²SCAN-D4": -148.1}, {"note": "Its own record has doubts.", "ωB97M-V": -262.6, "PW6B95-D3(BJ)": -259.2, "PBE0-D3(BJ)": -272.0, "r²SCAN-D4": -277.5}, {"note": "Its own record has doubts.", "ωB97M-V": -274.0, "PW6B95-D3(BJ)": -260.4, "PBE0-D3(BJ)": -275.7, "r²SCAN-D4": -273.1}, {"note": "Its own record has doubts.", "ωB97M-V": -107.6, "PW6B95-D3(BJ)": -84.9, "PBE0-D3(BJ)": -100.4, "r²SCAN-D4": -93.3}, {"note": "Its own record has doubts.", "ωB97M-V": -69.9, "PW6B95-D3(BJ)": -51.4, "PBE0-D3(BJ)": -58.1, "r²SCAN-D4": -49.2}, {"note": "Its own record has doubts.", "ωB97M-V": -359.1, "PW6B95-D3(BJ)": -359.2, "PBE0-D3(BJ)": -363.8, "r²SCAN-D4": -360.6}, {"note": "Its own record has doubts.", "ωB97M-V": -327.2, "PW6B95-D3(BJ)": -317.2, "PBE0-D3(BJ)": -327.7, "r²SCAN-D4": -316.3}, {"note": "Its own record has doubts.", "ωB97M-V": -268.3, "PW6B95-D3(BJ)": -258.4, "PBE0-D3(BJ)": -273.9, "r²SCAN-D4": -277.6}, {"note": "Its own record has doubts.", "ωB97M-V": -92.7, "PW6B95-D3(BJ)": -72.8, "PBE0-D3(BJ)": -84.2, "r²SCAN-D4": -77.1}, {"note": "Its own record has doubts.", "ωB97M-V": -358.2, "PW6B95-D3(BJ)": -357.6, "PBE0-D3(BJ)": -362.9, "r²SCAN-D4": -360.1}, {"note": "Its own record has doubts.", "ωB97M-V": -269.8, "PW6B95-D3(BJ)": -261.1, "PBE0-D3(BJ)": -275.8, "r²SCAN-D4": -278.5}, {"note": "Its own record has doubts.", "ωB97M-V": -62.1, "PW6B95-D3(BJ)": -40.7, "PBE0-D3(BJ)": -52.4, "r²SCAN-D4": -50.3}, {"note": "Its own record has doubts.", "ωB97M-V": -82.1, "PW6B95-D3(BJ)": -69.3, "PBE0-D3(BJ)": -75.2, "r²SCAN-D4": -79.0}, {"note": "Its own record has doubts.", "ωB97M-V": -268.8, "PW6B95-D3(BJ)": -260.8, "PBE0-D3(BJ)": -274.2, "r²SCAN-D4": -277.9}, {"note": "Its own record has doubts.", "ωB97M-V": -64.6, "PW6B95-D3(BJ)": -43.5, "PBE0-D3(BJ)": -54.8, "r²SCAN-D4": -53.4}, {"note": "Its own record has doubts.", "ωB97M-V": -139.3, "PW6B95-D3(BJ)": -119.6, "PBE0-D3(BJ)": -126.6, "r²SCAN-D4": -119.0}, {"note": "Its own record has doubts.", "ωB97M-V": -82.1, "PW6B95-D3(BJ)": -59.1, "PBE0-D3(BJ)": -74.3, "r²SCAN-D4": -67.4}, {"note": "Its own record has doubts.", "ωB97M-V": -354.9, "PW6B95-D3(BJ)": -356.1, "PBE0-D3(BJ)": -362.0, "r²SCAN-D4": -362.3}, {"note": "Its own record has doubts.", "ωB97M-V": -324.0, "PW6B95-D3(BJ)": -314.1, "PBE0-D3(BJ)": -325.5, "r²SCAN-D4": -315.7}, {"note": "Its own record has doubts.", "ωB97M-V": -141.5, "PW6B95-D3(BJ)": -115.7, "PBE0-D3(BJ)": -133.2, "r²SCAN-D4": -127.0}, {"note": "Its own record has doubts.", "ωB97M-V": -176.2, "PW6B95-D3(BJ)": -155.8, "PBE0-D3(BJ)": -175.0, "r²SCAN-D4": -168.7}, {"note": "Its own record has doubts.", "ωB97M-V": -169.5, "PW6B95-D3(BJ)": -164.2, "PBE0-D3(BJ)": -173.5, "r²SCAN-D4": -166.4}, {"note": "Its own record has doubts.", "ωB97M-V": -151.9, "PW6B95-D3(BJ)": -154.2, "PBE0-D3(BJ)": -166.4, "r²SCAN-D4": -154.5}, {"note": "Its own record has doubts.", "ωB97M-V": -184.8, "PW6B95-D3(BJ)": -193.5, "PBE0-D3(BJ)": -191.4, "r²SCAN-D4": -184.9}, {"note": "Its own record has doubts.", "ωB97M-V": -85.4, "PW6B95-D3(BJ)": -75.3, "PBE0-D3(BJ)": -81.5, "r²SCAN-D4": -71.7}, {"note": "Its own record has doubts.", "ωB97M-V": -175.7, "PW6B95-D3(BJ)": -171.8, "PBE0-D3(BJ)": -183.0, "r²SCAN-D4": -176.1}, {"note": "Its own record has doubts.", "ωB97M-V": -174.9, "PW6B95-D3(BJ)": -188.6, "PBE0-D3(BJ)": -186.5, "r²SCAN-D4": -180.2}, {"note": "Its own record has doubts.", "ωB97M-V": -165.7, "PW6B95-D3(BJ)": -164.2, "PBE0-D3(BJ)": -177.4, "r²SCAN-D4": -166.6}, {"note": "Its own record has doubts.", "ωB97M-V": -143.1, "PW6B95-D3(BJ)": -131.8, "PBE0-D3(BJ)": -136.9, "r²SCAN-D4": -118.1}, {"note": "Its own record has doubts.", "ωB97M-V": -158.5, "PW6B95-D3(BJ)": -176.5, "PBE0-D3(BJ)": -173.9, "r²SCAN-D4": -162.4}, {"note": "Its own record has doubts.", "ωB97M-V": -27.0, "PW6B95-D3(BJ)": -17.0, "PBE0-D3(BJ)": -28.3, "r²SCAN-D4": -39.2}, {"note": "Its own record has doubts.", "ωB97M-V": -65.2, "PW6B95-D3(BJ)": -57.7, "PBE0-D3(BJ)": -74.4, "r²SCAN-D4": -89.4}, {"note": "Its own record has doubts.", "ωB97M-V": -101.8, "PW6B95-D3(BJ)": -101.4, "PBE0-D3(BJ)": -110.6, "r²SCAN-D4": -116.7}, {"note": "Its own record has doubts.", "ωB97M-V": -90.1, "PW6B95-D3(BJ)": -80.3, "PBE0-D3(BJ)": -92.8, "r²SCAN-D4": -91.7}, {"note": "Its own record has doubts.", "ωB97M-V": 5.2, "PW6B95-D3(BJ)": 21.1, "PBE0-D3(BJ)": 8.4, "r²SCAN-D4": 11.5}, {"note": "Its own record has doubts.", "ωB97M-V": -26.4, "PW6B95-D3(BJ)": -14.3, "PBE0-D3(BJ)": -22.1, "r²SCAN-D4": -18.3}, {"note": "Its own record has doubts.", "ωB97M-V": -126.9, "PW6B95-D3(BJ)": -120.4, "PBE0-D3(BJ)": -129.9, "r²SCAN-D4": -131.8}, {"note": "Its own record has doubts.", "ωB97M-V": 11.3, "PW6B95-D3(BJ)": 27.2, "PBE0-D3(BJ)": 21.8, "r²SCAN-D4": 25.3}, {"note": "Its own record has doubts.", "ωB97M-V": -171.6, "PW6B95-D3(BJ)": -171.2, "PBE0-D3(BJ)": -183.7, "r²SCAN-D4": -200.1}, {"note": "Its own record has doubts.", "ωB97M-V": -33.2, "PW6B95-D3(BJ)": -22.8, "PBE0-D3(BJ)": -29.5, "r²SCAN-D4": -38.3}, {"note": "Its own record has doubts.", "ωB97M-V": -199.1, "PW6B95-D3(BJ)": -192.2, "PBE0-D3(BJ)": -207.8, "r²SCAN-D4": -216.7}, {"note": "Its own record has doubts.", "ωB97M-V": -154.0, "PW6B95-D3(BJ)": -144.8, "PBE0-D3(BJ)": -157.4, "r²SCAN-D4": -166.9}, {"note": "Its own record has doubts.", "ωB97M-V": -43.8, "PW6B95-D3(BJ)": -26.7, "PBE0-D3(BJ)": -40.1, "r²SCAN-D4": -42.2}, {"note": "Its own record has doubts.", "ωB97M-V": -211.5, "PW6B95-D3(BJ)": -216.2, "PBE0-D3(BJ)": -226.3, "r²SCAN-D4": -258.7}, {"note": "Its own record has doubts.", "ωB97M-V": -229.3, "PW6B95-D3(BJ)": -220.8, "PBE0-D3(BJ)": -237.6, "r²SCAN-D4": -245.6}, {"note": "Its own record has doubts.", "ωB97M-V": -182.5, "PW6B95-D3(BJ)": -175.8, "PBE0-D3(BJ)": -189.0, "r²SCAN-D4": -202.9}, {"note": "Its own record has doubts.", "ωB97M-V": -43.9, "PW6B95-D3(BJ)": -28.7, "PBE0-D3(BJ)": -36.4, "r²SCAN-D4": -36.1}, {"note": "Its own record has doubts.", "ωB97M-V": -209.8, "PW6B95-D3(BJ)": -214.6, "PBE0-D3(BJ)": -224.6, "r²SCAN-D4": -257.6}, {"note": "Its own record has doubts.", "ωB97M-V": -194.8, "PW6B95-D3(BJ)": -210.2, "PBE0-D3(BJ)": -214.9, "r²SCAN-D4": -256.3}, {"note": "Its own record has doubts.", "ωB97M-V": -177.5, "PW6B95-D3(BJ)": -172.0, "PBE0-D3(BJ)": -186.4, "r²SCAN-D4": -201.4}, {"note": "Its own record has doubts.", "ωB97M-V": -29.2, "PW6B95-D3(BJ)": -19.6, "PBE0-D3(BJ)": -23.2, "r²SCAN-D4": -31.7}, {"note": "Its own record has doubts.", "ωB97M-V": -173.7, "PW6B95-D3(BJ)": -169.0, "PBE0-D3(BJ)": -183.8, "r²SCAN-D4": -202.0}, {"note": "Its own record has doubts.", "ωB97M-V": -16.1, "PW6B95-D3(BJ)": 0.5, "PBE0-D3(BJ)": -9.2, "r²SCAN-D4": -16.0}, {"note": "Its own record has doubts.", "ωB97M-V": -170.7, "PW6B95-D3(BJ)": -179.7, "PBE0-D3(BJ)": -188.3, "r²SCAN-D4": -220.7}, {"note": "Its own record has doubts.", "ωB97M-V": -96.2, "PW6B95-D3(BJ)": -83.3, "PBE0-D3(BJ)": -89.8, "r²SCAN-D4": -90.7}, {"note": "Its own record has doubts.", "ωB97M-V": -176.7, "PW6B95-D3(BJ)": -185.7, "PBE0-D3(BJ)": -193.5, "r²SCAN-D4": -226.6}, {"note": "Its own record has doubts.", "ωB97M-V": -99.9, "PW6B95-D3(BJ)": -93.1, "PBE0-D3(BJ)": -102.5, "r²SCAN-D4": -104.7}, {"note": "Its own record has doubts.", "ωB97M-V": -203.0, "PW6B95-D3(BJ)": -208.4, "PBE0-D3(BJ)": -218.1, "r²SCAN-D4": -252.3}, {"note": "Its own record has doubts.", "ωB97M-V": -228.1, "PW6B95-D3(BJ)": -219.5, "PBE0-D3(BJ)": -236.5, "r²SCAN-D4": -247.0}, {"note": "Its own record has doubts.", "ωB97M-V": -79.9, "PW6B95-D3(BJ)": -59.0, "PBE0-D3(BJ)": -73.7, "r²SCAN-D4": -78.3}, {"note": "Its own record has doubts.", "ωB97M-V": -103.5, "PW6B95-D3(BJ)": -88.5, "PBE0-D3(BJ)": -106.7, "r²SCAN-D4": -112.3}, {"note": "Its own record has doubts.", "ωB97M-V": -116.8, "PW6B95-D3(BJ)": -111.1, "PBE0-D3(BJ)": -123.8, "r²SCAN-D4": -124.7}, {"note": "Its own record has doubts.", "ωB97M-V": -239.9, "PW6B95-D3(BJ)": -241.6, "PBE0-D3(BJ)": -247.2, "r²SCAN-D4": -269.5}, {"note": "Its own record has doubts.", "ωB97M-V": -184.6, "PW6B95-D3(BJ)": -176.8, "PBE0-D3(BJ)": -188.4, "r²SCAN-D4": -189.1}, {"note": "Its own record has doubts.", "ωB97M-V": -139.9, "PW6B95-D3(BJ)": -126.2, "PBE0-D3(BJ)": -136.6, "r²SCAN-D4": -128.3}, {"note": "Its own record has doubts.", "ωB97M-V": -176.3, "PW6B95-D3(BJ)": -170.9, "PBE0-D3(BJ)": -186.9, "r²SCAN-D4": -185.4}, {"note": "Its own record has doubts.", "ωB97M-V": -195.3, "PW6B95-D3(BJ)": -177.9, "PBE0-D3(BJ)": -187.0, "r²SCAN-D4": -185.8}, {"note": "Its own record has doubts.", "ωB97M-V": -170.2, "PW6B95-D3(BJ)": -138.2, "PBE0-D3(BJ)": -152.0, "r²SCAN-D4": -145.1}, {"note": "Its own record has doubts.", "ωB97M-V": -137.0, "PW6B95-D3(BJ)": -130.2, "PBE0-D3(BJ)": -139.3, "r²SCAN-D4": -137.1}, {"note": "Its own record has doubts.", "ωB97M-V": -249.5, "PW6B95-D3(BJ)": -252.6, "PBE0-D3(BJ)": -256.0, "r²SCAN-D4": -275.6}, {"note": "Its own record has doubts.", "ωB97M-V": -88.9, "PW6B95-D3(BJ)": -80.1, "PBE0-D3(BJ)": -88.6, "r²SCAN-D4": -101.6}, {"note": "Its own record has doubts.", "ωB97M-V": -135.3, "PW6B95-D3(BJ)": -119.4, "PBE0-D3(BJ)": -131.4, "r²SCAN-D4": -122.0}, {"note": "Its own record has doubts.", "ωB97M-V": -170.9, "PW6B95-D3(BJ)": -145.1, "PBE0-D3(BJ)": -155.4, "r²SCAN-D4": -141.3}, {"note": "Its own record has doubts.", "ωB97M-V": -257.3, "PW6B95-D3(BJ)": -259.3, "PBE0-D3(BJ)": -263.6, "r²SCAN-D4": -282.6}, {"note": "Its own record has doubts.", "ωB97M-V": -134.2, "PW6B95-D3(BJ)": -118.2, "PBE0-D3(BJ)": -132.1, "r²SCAN-D4": -123.8}, {"note": "Its own record has doubts.", "ωB97M-V": -131.9, "PW6B95-D3(BJ)": -120.5, "PBE0-D3(BJ)": -134.7, "r²SCAN-D4": -126.8}, {"note": "Its own record has doubts.", "ωB97M-V": -137.3, "PW6B95-D3(BJ)": -128.2, "PBE0-D3(BJ)": -142.4, "r²SCAN-D4": -135.7}, {"note": "Its own record has doubts.", "ωB97M-V": -189.2, "PW6B95-D3(BJ)": -205.5, "PBE0-D3(BJ)": -200.2, "r²SCAN-D4": -184.3}, {"note": "Its own record has doubts.", "ωB97M-V": -104.2, "PW6B95-D3(BJ)": -92.5, "PBE0-D3(BJ)": -98.5, "r²SCAN-D4": -85.2}, {"note": "Its own record has doubts.", "ωB97M-V": -227.3, "PW6B95-D3(BJ)": -240.0, "PBE0-D3(BJ)": -235.5, "r²SCAN-D4": -221.4}]}, {"quantity": "the enthalpy of the fastest path's highest saddle over the free reactants at 298 K, in kJ/mol", "methods_and_checks": ["Single points in def2-TZVPD in PySCF, on ωB97X-D3(BJ) structures (or in a few cases ωB97X-V's) that the learned potential OrbMol-v2 proposed, with harmonic thermal terms. Each is one reaction of free molecules in the gas, which was listed by rule, and the pair may react faster in another way. Against measurements on small molecules, ωB97M-V missed three of our five marks. Its reaction enthalpies are off by 7 kJ/mol on average (8%) in 27 cases with no transition metal, which passed, and by 20 (24%) in 14 with one, which missed. Its 16 rates of abstraction are off threefold on average, which passed. Its 12 other rates are off twentyfold, and their changes between like cases by 106%, which missed. The worst are its only two of transition metals: Ti(NMe2)4 with NH3 is ten million times too slow, for no known reason, and Fe(CO)4 with H2, which changes spin, 20,000 times too fast. Its 20 activation energies are off by 7 kJ/mol (42%), which missed. In that order CCSD(T), which lacks that Ti case, is off by 6%, 16%, elevenfold, eightfold and 21%. Four more cases have no calculated rate. Nearly all the rates are of silanes and germanes, and none is of Mo, W, Ru, Rh or Ir, nor of an exchange between centres, a silylation, an addition to an oxo or a transfer of O."], "members": [{"member": "Co(CO)2(NO) + SiH2Cl2 → CoH(SiHCl2)(CO)2(NO)", "note": "Its own record has doubts.", "ωB97M-V": -50.0, "PW6B95-D3(BJ)": -48.0, "PBE0-D3(BJ)": -57.3, "r²SCAN-D4": -79.6}, {"member": "Ir(CH2CHCH2)(CO)2 + SiH2Cl2 → IrH(CH2CHCH2)(SiHCl2)(CO)2", "note": "Its own record has doubts.", "ωB97M-V": -4.3, "PW6B95-D3(BJ)": -2.8, "PBE0-D3(BJ)": -7.9, "r²SCAN-D4": -5.7}, {"member": "Ir(Me-amd)(CO)2 + SiH2Cl2 → IrH(Me-amd)(SiHCl2)(CO)2 (Me-amd is N,N'-dimethylacetamidinate, C4H9N2)", "note": "Its own record has doubts.", "ωB97M-V": 25.2, "PW6B95-D3(BJ)": 26.7, "PBE0-D3(BJ)": 16.6, "r²SCAN-D4": 18.3}, {"member": "Ir(acac)(CO)2 + SiH2Cl2 → IrH(SiHCl2)(acac)(CO)2 (acac is acetylacetonate, C5H7O2)", "note": "Its own record has doubts.", "ωB97M-V": 46.4, "PW6B95-D3(BJ)": 50.3, "PBE0-D3(BJ)": 40.6, "r²SCAN-D4": 40.7}, {"member": "Ir(acac)(cod) + SiH2Cl2 → IrH(SiHCl2)(acac)(cod) (acac is acetylacetonate, C5H7O2) (cod is 1,5-cyclooctadiene, C8H12)", "note": "Its own record has doubts.", "ωB97M-V": 2.5, "PW6B95-D3(BJ)": 0.3, "PBE0-D3(BJ)": -2.3, "r²SCAN-D4": 0.5}, {"member": "Ir(hfac)(CO)2 + SiH2Cl2 → IrH(SiHCl2)(hfac)(CO)2 (hfac is hexafluoroacetylacetonate, C5HO2F6)", "note": "Its own record has doubts.", "ωB97M-V": 46.8, "PW6B95-D3(BJ)": 51.9, "PBE0-D3(BJ)": 42.4, "r²SCAN-D4": 42.8}, {"member": "IrCl(CO)3 + SiH2Cl2 → IrH(SiHCl2)Cl(CO)3", "note": "Its own record has doubts.", "ωB97M-V": 15.0, "PW6B95-D3(BJ)": 20.1, "PBE0-D3(BJ)": 8.2, "r²SCAN-D4": 9.6}, {"member": "MoCp2 + SiH2Cl2 → MoH(SiHCl2)Cp2 (Cp is cyclopentadienyl, C5H5) (MoCp2 as a triplet)", "note": "Its own record has doubts.", "ωB97M-V": 9.2, "PW6B95-D3(BJ)": -9.3, "PBE0-D3(BJ)": -9.6, "r²SCAN-D4": -9.3}, {"member": "NbCp(CO)3 + SiH2Cl2 → NbH(SiHCl2)Cp(CO)3 (Cp is cyclopentadienyl, C5H5)", "note": "Its own record has doubts.", "ωB97M-V": -98.9, "PW6B95-D3(BJ)": -103.6, "PBE0-D3(BJ)": -111.8, "r²SCAN-D4": -99.1}, {"member": "Pt(CH3)2(CO)2 + SiH2Cl2 → PtH(SiHCl2)(CH3)2(CO)2", "note": "Its own record has doubts.", "ωB97M-V": 72.8, "PW6B95-D3(BJ)": 77.9, "PBE0-D3(BJ)": 68.2, "r²SCAN-D4": 71.7}, {"member": "Pt(CH3)2(cod) + SiH2Cl2 → PtH(SiHCl2)(CH3)2(cod) (cod is 1,5-cyclooctadiene, C8H12)", "note": "Its own record has doubts.", "ωB97M-V": 44.3, "PW6B95-D3(BJ)": 46.6, "PBE0-D3(BJ)": 37.3, "r²SCAN-D4": 45.8}, {"member": "PtCl2(CO)2 + SiH2Cl2 → PtH(SiHCl2)Cl2(CO)2", "note": "Its own record has doubts.", "ωB97M-V": 87.3, "PW6B95-D3(BJ)": 97.7, "PBE0-D3(BJ)": 93.7, "r²SCAN-D4": 103.2}, {"member": "Rh(C2H4)2(acac) + SiH2Cl2 → RhH(SiHCl2)(C2H4)2(acac) (acac is acetylacetonate, C5H7O2)", "note": "Its own record has doubts.", "ωB97M-V": 8.7, "PW6B95-D3(BJ)": 8.7, "PBE0-D3(BJ)": 4.1, "r²SCAN-D4": 2.4}, {"member": "Rh(Me-amd)(CO)2 + SiH2Cl2 → RhH(Me-amd)(SiHCl2)(CO)2 (Me-amd is N,N'-dimethylacetamidinate, C4H9N2)", "note": "Its own record has doubts.", "ωB97M-V": 30.1, "PW6B95-D3(BJ)": 33.9, "PBE0-D3(BJ)": 26.7, "r²SCAN-D4": 27.9}, {"member": "Rh(acac)(cod) + SiH2Cl2 → RhH(SiHCl2)(acac)(cod) (acac is acetylacetonate, C5H7O2) (cod is 1,5-cyclooctadiene, C8H12)", "note": "Its own record has doubts.", "ωB97M-V": 5.7, "PW6B95-D3(BJ)": 3.5, "PBE0-D3(BJ)": 1.8, "r²SCAN-D4": 1.5}, {"member": "Rh(hfac)(CO)2 + SiH2Cl2 → RhH(SiHCl2)(hfac)(CO)2 (hfac is hexafluoroacetylacetonate, C5HO2F6)", "note": "Its own record has doubts.", "ωB97M-V": 46.8, "PW6B95-D3(BJ)": 51.2, "PBE0-D3(BJ)": 42.9, "r²SCAN-D4": 38.3}, {"member": "Ru(C2H5)Cp(CO) + SiH2Cl2 → RuH(SiHCl2)(C2H5)Cp(CO) (Cp is cyclopentadienyl, C5H5)", "note": "Its own record has doubts.", "ωB97M-V": 40.5, "PW6B95-D3(BJ)": 36.5, "PBE0-D3(BJ)": 38.1, "r²SCAN-D4": 36.5}, {"member": "Ru(CH2CHCH2)2 + SiH2Cl2 → RuH(CH2CHCH2)2(SiHCl2)", "note": "Its own record has doubts.", "ωB97M-V": -149.1, "PW6B95-D3(BJ)": -144.4, "PBE0-D3(BJ)": -156.0, "r²SCAN-D4": -159.5}, {"member": "Ru(cod)(CO)2 + SiH2Cl2 → RuH(SiHCl2)(cod)(CO)2 (cod is 1,5-cyclooctadiene, C8H12)", "note": "Its own record has doubts.", "ωB97M-V": -22.9, "PW6B95-D3(BJ)": -23.5, "PBE0-D3(BJ)": -22.1, "r²SCAN-D4": -20.2}, {"member": "W(CO)5 + SiH2Cl2 → WH(SiHCl2)(CO)5", "note": "Its own record has doubts.", "ωB97M-V": -25.4, "PW6B95-D3(BJ)": -28.8, "PBE0-D3(BJ)": -26.8, "r²SCAN-D4": -23.4}, {"member": "WCp2 + SiH2Cl2 → WH(SiHCl2)Cp2 (Cp is cyclopentadienyl, C5H5) (WCp2 as a triplet)", "note": "Its own record has doubts.", "ωB97M-V": 1.5, "PW6B95-D3(BJ)": -16.3, "PBE0-D3(BJ)": -16.4, "r²SCAN-D4": -11.9}], "agreement": {"margin": 4.0, "all methods": {"on_each_member's_sign": {"agree": 15, "disagree": 1, "too_close_to_tell": 5}, "on_each_pair's_order": {"agree": 188, "disagree": 4, "too_close_to_tell": 18}}, "PW6B95-D3(BJ) against ωB97M-V": {"on_each_member's_sign": {"agree": 16, "disagree": 1, "too_close_to_tell": 4}, "on_each_pair's_order": {"agree": 192, "disagree": 3, "too_close_to_tell": 15}, "mean_difference": -0.171, "mean_absolute_difference_as_percent_of_the_mean_size": 12.4, "mean_absolute_difference_in_changes_between_members_as_percent_of_their_mean_size": 12.4}, "PBE0-D3(BJ) against ωB97M-V": {"on_each_member's_sign": {"agree": 17, "disagree": 1, "too_close_to_tell": 3}, "on_each_pair's_order": {"agree": 193, "disagree": 2, "too_close_to_tell": 15}, "mean_difference": -5.8, "mean_absolute_difference_as_percent_of_the_mean_size": 16.3, "mean_absolute_difference_in_changes_between_members_as_percent_of_their_mean_size": 10.1}, "r²SCAN-D4 against ωB97M-V": {"on_each_member's_sign": {"agree": 16, "disagree": 1, "too_close_to_tell": 4}, "on_each_pair's_order": {"agree": 191, "disagree": 2, "too_close_to_tell": 17}, "mean_difference": -4.84, "mean_absolute_difference_as_percent_of_the_mean_size": 17.5, "mean_absolute_difference_in_changes_between_members_as_percent_of_their_mean_size": 15.8}}}]}